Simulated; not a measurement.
{"material": "P4/mmm MnIr(110) on R3m InSe(0001)", "family": "metals on semiconductors and insulators", "design": {"substrate": "InSe R3m", "film": "MnIr", "fit": 1}, "method": "One abrupt interface between two stoichiometric slabs in vacuum, at 0 K, with the film strained to the substrate. Indices are on the axes of each space group's standard setting. Each crystal was relaxed beforehand in r²SCAN+rVV10 in VASP. The learned potential PET-MAD ranked its faces and endings, and with D3 chose the arrangement, and but for magnetic metals and some other magnets set the film's thinning and inner displacements and each slab's far face, which DFT holds as they are. r²SCAN+rVV10 in our DFT code (PAW, 480 eV, dipole correction) relaxed up to 6 Å on each side of the interface, and the same atoms of each slab alone, for up to three pairs of endings. The values are those of the pair with the highest work of separation less the cost of its two cuts, which is the potential's less what the bare slabs gain in DFT. Band edges are those of the unstrained bulk crystals in HSE06, plus any spin–orbit shift from r²SCAN in VASP, lined up by the atoms' potentials in each slab's middle, and followed to the interface along any field there.", "check_against_measurements": {"summary": "The barriers were compared with published measurements on 249 pairs, whatever face was measured and with a pair's two barriers related by its measured gap, and were 0.45 eV off for electrons and 0.53 for holes (root mean square), with the largest misses on wide gaps. Their differences between two substrates under one metal beat predicting none, though for electrons only narrowly without the gaps of over 5 eV, but those between two metals on one substrate didn't: they were 0.44 eV off against 0.38, though 70% of those measured at 0.2 eV or more had the right sign. The works were compared with those of 62 pairs, mostly from liquid drops on ceramics or glass and then raised by 28% (the median by which the solid metals' calculated surface energies exceed their liquids' measured surface tensions), and were 0.76 J/m² too high on average, most of all on nitrides, SiC and diamond, and their differences were worse than predicting none (1.04 against 0.54 J/m²). The dipole is unchecked. Where two metals' barriers were calculated to differ by 0.65 eV or more, the measured difference was typically a third of that, so a ranking of metals is the calculation's, and may not hold in real contacts. The 25 electron barriers that were calculated at 0.6 eV or less, with 1.5 eV or more for holes, were 0.5 eV too low on average. About a fifth of the library was added after this comparison: most of its magnets, ordered alloys and semimetals, every crystal of over 24 atoms, and those with Pr, Nd or a noble gas. Eleven electron barriers with those metals, seven of them Cr's, were then 0.77 eV off, or 0.43 without Cr on BN, which was 2.2 eV too low. Three more were stopped unfinished.", "properties": {"electron barrier": {"bar": "missed, with an error in a change of substrate of 0.63 eV, against a bar of 0.40 and 1.31 for predicting no change", "least_change_taken_as_resolved": "0.65 eV"}, "hole barrier": {"bar": "missed, with an error in a change of substrate of 0.80 eV, against a bar of 0.40 and 1.71 for predicting no change", "least_change_taken_as_resolved": "0.8 eV"}}, "failed": {"a barrier's change between two metals on one substrate": "an error of 0.44 eV, against a bar of 0.40 and 0.38 for predicting no change", "work of separation": "an error in a change of 1.04 J/m², against a bar of 0.45 and 0.54 for predicting no change"}}, "known_limit": "Against measurements of liquid metals on crystals with a gap, this method's works of separation did worse than predicting no change. They are those of ideal, clean faces, and can be many times the measured ones, above all on diamond, SiC and nitrides. Our DFT code often warns that a k-mesh, which is shifted off Γ, lacks the crystal's symmetry. For 107 bulk crystals with that warning, the HSE06 gaps were within 0.1 eV of VASP's. Its effect on the slabs is untested.", "warnings": ["r²SCAN often makes a magnetic metal's moments too large, as it may MnIr's.", "Nothing tests how far the two crystals would react in time, or whether this interface could be grown. Other faces, endings or oxygen contents can give very different values."], "caution": "Some of these results are doubtful; see the notes after them.", "substrate": {"formula": "InSe", "space_group": "R3m", "lattice_lengths_A": [4.022, 4.022, 25.297], "face": "(0001)", "cells_in_the_ending": 1, "outer_planes_before_relaxing": "Se, In at 1.3 Å", "on_the_relaxed_bare_face": "each element's outermost atom lies at a depth of 0.0 Å for Se and 1.3 Å for In", "hse06_gap_eV": 1.12, "r2scan_rvv10_gap_without_spin_orbit_coupling_eV": 0.8, "spin_orbit_coupling_included": true, "bare_ionisation_energy_eV": 5.68, "bare_electron_affinity_eV": 4.55}, "film": {"formula": "MnIr", "space_group": "P4/mmm", "lattice_lengths_A": [2.728, 2.728, 3.598], "face": "(110)", "cells_in_the_ending": 1, "outer_planes_before_relaxing": "MnIr, MnIr at 1.9 Å", "on_the_relaxed_bare_face": "each element's outermost atom lies at a depth of 0.0 Å for Mn and 0.1 Å for Ir", "note": "The lattice lengths are the unstrained crystal's, and the bare levels the strained film's.", "bare_work_function_eV": 4.87}, "fit": "2 cells of MnIr(110) on 2 of InSe(0001), with [1-10] along [1-210], in 28.0 Å² and 48 atoms; the film is strained by +4.2% and −3.2% in the plane and −0.6% along its normal", "values": {"electron_barrier_eV": 0.1, "hole_barrier_eV": 1.03, "work_of_separation_J_per_m2": 1.24, "shortest_distance_across_A": 2.47, "interface_dipole_eV": 0.22}, "standard_errors": {"electron_barrier_eV": 0.2, "hole_barrier_eV": 0.2, "interface_dipole_eV": 0.2}, "definitions": {"electron_barrier_eV": "The substrate's conduction edge less the Fermi level.", "hole_barrier_eV": "The Fermi level less the substrate's valence edge.", "work_of_separation_J_per_m2": "The energy to part the interface into two relaxed slabs, with the film still strained.", "shortest_distance_across_A": "The shortest distance between an atom of the substrate and one of the film.", "interface_dipole_eV": "How far joining raises the film's levels against the substrate's, from where a common vacuum level puts them.", "standard_errors": "Rough allowances for tied endings, a field in a slab, charge in r²SCAN's bands or a semimetal's gap on the k-mesh. They aren't statistical, and leave out the method's own error."}, "search": ["the learned potential PET-MAD, with D3's dispersion, relaxed 32 placings, and has a work of separation of 1.26 J/m² for this one", "InSe ends, before relaxing and in one cell of its face, in Se, In at 1.3 Å", "MnIr ends, before relaxing and in one cell of its face, in MnIr, MnIr at 1.9 Å", "MnIr's (110) is (100) on the fcc-like axes that are often used for it", "the potential has no spin, and was given V in place of Mn", "in the search, magnetic MnIr kept its bulk's structure throughout"], "other_endings": [], "bonding": "shortest distance across 2.47 Å (Ir–Se, the film's atom first); contacts within 1.17 times their covalent radii and 0.7 Å of both atoms' shortest: Ir–Se 7.1 per nm² at 2.47–2.48 Å, Mn–Se 7.1 per nm² at 2.99–3.02 Å", "magnetism": ["bulk MnIr is antiferromagnetic, with 3.4 µB on Mn, which came lowest from 6 collinear starts in VASP's r²SCAN before it was relaxed, by 252 meV for each magnetic atom; longer and non-collinear orders weren't tried, and the real crystal's may differ", "in our DFT code's spheres, which differ from VASP's, its magnetic atoms nearest the interface have 3.9 µB on Mn, against 4.0 µB on Mn at the bare face; inside the slab they have 3.4 µB on Mn", "MnIr's cells are counted as magnetic ones, and its slab's moments needn't cancel", "with spins started as in the bulk, the joined cell has 0.6 µB, and its parts 0.2"], "moments_of_the_structures_atoms_bohr_magnetons": [0.0, 0.0, 0.0, 0.0, 0.0, 0.0, 0.0, 0.0, 0.01, 0.0, -0.0, 0.01, 0.0, 0.0, 0.0, 0.0, 0.0, 0.0, 0.0, 0.0, 0.01, 0.0, -0.0, 0.01, 0.12, -3.85, 3.49, 0.09, 0.05, -3.38, 3.42, -0.07, -0.09, -3.49, 3.91, -0.0, 0.12, -3.85, 3.49, 0.09, 0.05, -3.38, 3.41, -0.07, -0.09, -3.49, 3.91, -0.02], "structure": {"cell_A": [[4.022, 0.0, 0.0], [0.0, 6.966, 0.0], [0.0, 0.0, 48.0]], "symbols": "Se In In Se Se In In Se Se In In Se Se In In Se Se In In Se Se In In Se Ir Mn Mn Ir Ir Mn Mn Ir Ir Mn Mn Ir Ir Mn Mn Ir Ir Mn Mn Ir Ir Mn Mn Ir", "substrate_atoms": 24, "positions_from_the_learned_potential_A": [[2.02, 3.49, 6.89], [0.0, 2.33, 8.16], [4.02, 2.32, 10.96], [4.02, 0.0, 12.23], [4.02, 2.32, 15.33], [2.01, 1.16, 16.6], [2.01, 1.16, 19.39], [4.02, 2.32, 20.66], [2.01, 1.16, 23.76], [4.01, 6.96, 25.02], [2.35, 3.51, 27.83], [2.16, 1.21, 29.26], [0.0, 0.01, 6.89], [2.02, 5.81, 8.16], [2.01, 5.81, 10.96], [2.01, 3.48, 12.23], [2.01, 5.81, 15.33], [0.0, 4.64, 16.6], [4.02, 4.64, 19.39], [2.01, 5.81, 20.66], [4.02, 4.64, 23.76], [2.0, 3.48, 25.02], [0.2, 0.01, 27.84], [0.38, 4.68, 29.28], [3.32, 1.77, 41.11], [1.3, 0.03, 41.11], [3.32, 0.03, 39.2], [1.3, 1.77, 39.2], [3.32, 1.77, 37.28], [1.3, 0.03, 37.28], [3.32, 0.03, 35.36], [1.3, 1.77, 35.36], [3.32, 1.77, 33.44], [1.3, 0.03, 33.44], [3.32, 0.03, 31.52], [1.3, 1.77, 31.52], [3.32, 5.26, 41.11], [1.3, 3.52, 41.11], [3.32, 3.52, 39.2], [1.3, 5.26, 39.2], [3.32, 5.26, 37.28], [1.3, 3.52, 37.28], [3.32, 3.52, 35.36], [1.3, 5.26, 35.36], [3.32, 5.26, 33.44], [1.3, 3.52, 33.44], [3.32, 3.52, 31.52], [1.3, 5.26, 31.52]], "relaxed_positions_A": [[2.02, 3.49, 6.89], [0.0, 2.33, 8.16], [4.02, 2.32, 10.96], [4.02, 0.0, 12.23], [4.02, 2.32, 15.33], [2.01, 1.16, 16.6], [2.01, 1.16, 19.39], [4.02, 2.32, 20.66], [2.01, 1.16, 23.76], [4.01, 6.96, 25.03], [2.22, 4.04, 27.82], [1.9, 1.69, 29.22], [0.0, 0.01, 6.89], [2.02, 5.81, 8.16], [2.01, 5.81, 10.96], [2.01, 3.48, 12.23], [2.01, 5.81, 15.33], [0.0, 4.64, 16.6], [4.02, 4.64, 19.39], [2.01, 5.81, 20.66], [4.02, 4.64, 23.76], [2.02, 3.48, 25.04], [-0.06, 0.51, 27.82], [0.27, 5.18, 29.29], [3.2, 1.72, 41.2], [1.19, -0.03, 41.2], [3.2, -0.03, 39.28], [1.19, 1.72, 39.28], [3.2, 1.72, 37.37], [1.19, -0.03, 37.37], [3.2, -0.03, 35.42], [1.2, 1.72, 35.45], [3.23, 1.72, 33.48], [1.19, -0.02, 33.51], [3.19, -0.02, 31.48], [1.19, 1.72, 31.58], [3.2, 5.2, 41.2], [1.19, 3.46, 41.2], [3.2, 3.46, 39.28], [1.19, 5.2, 39.28], [3.2, 5.2, 37.37], [1.19, 3.46, 37.37], [3.2, 3.46, 35.41], [1.18, 5.2, 35.44], [3.17, 5.2, 33.48], [1.19, 3.45, 33.51], [3.21, 3.45, 31.48], [1.19, 5.21, 31.6]], "largest_force_eV_per_A": 0.068}, "notes_on_the_results": {"warnings": ["The Fermi level has reached r²SCAN's own conduction band, whose carriers hold it back, so the barriers are less sure. The edges are read just behind the relaxed atoms."]}, "run_times": ["structure search with the learned potential PET-MAD and D3 (48 atoms): 83 s on 16 vCPUs (AMD EPYC).", "r²SCAN+rVV10 potentials and edges of a bulk crystal in our DFT code (4 atoms): 8 s on 16 vCPUs (Intel Xeon).", "HSE06 band edges of a bulk crystal in our DFT code (4 atoms): 13 s on 16 vCPUs (AMD EPYC).", "r²SCAN+rVV10 relaxation of a slab in our DFT code, 3 runs (24 to 48 atoms): 13 to 517 s each on 16 vCPUs (AMD EPYC).", "r²SCAN+rVV10 single point of a slab in our DFT code, 3 runs (24 to 48 atoms): 42 to 320 s each on 16 vCPUs (AMD EPYC)."]}